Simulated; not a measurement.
{"property": "segregation of a dopant, solute or vacancy to a planar fault", "host": "ZnO", "host_structure": "wurtzite", "fault": "inversion domain boundary of the type IDB* on (1 0 -1 0)", "guest": "N on a site of O, at a charge of −1", "series": ["Guests on sites of O at the inversion domain boundary of the type IDB* on (1 0 -1 0) in wurtzite ZnO"], "definition": "A segregation energy is that of the cell with the guest at a site, less that with it at the reference, 7.5 Å from the fault's middle. A negative one means that the fault binds the guest. The two elements change places across the boundary, and one side is shifted by c/2, so that as built no like atoms bond. The cell has a uniform background of opposite charge, and no free carriers. The record is for this charge alone, which needn't be the stable one.", "method": "r²SCAN, with plane waves and PAW, in a fixed periodic cell of 288 sites, in which the faults lie 17 Å apart and the guest 9.7 Å from its images. The learned potential PET-MAD, which knows no charge, relaxed 24 starts, with the guest or its neighbours pushed off each site. r²SCAN relaxed every atom, from each ideal site, shaken and without symmetry. The plane waves faded out smoothly about a cutoff of 540 eV, with Gaussian smearing of 0.01 eV, and energies are taken to zero width. The k-mesh was 2×2×1, shifted off Γ. The DFT code's search for lower electronic states ran on each final structure, and included magnetic ones. HSE06 and PBEsol repeated the main sites as single points on r²SCAN's structures, at 510 and 510 eV. The structures were scaled by 0.999 for PBEsol, which brings the pure host to that functional's own volume. There is no spin–orbit coupling, and no vibration or temperature. Neighbours are listed out to 2.40 Å, or to 1.22 times the nearest one's distance if that is more.", "known_errors": "No segregation energy has been checked against a measurement. Wider or longer cells moved ten guests' energies by 0.003 eV (3%) on average, and at most by 0.019. A search with about three times the starts, and harder shakes, changed one of 32 cases drawn at random by over 0.01 eV: an interstitial H, by 0.08. None of those guests had a lone pair.", "segregation_energy_on_the_site_nearest_the_fault's_middle_eV": {"r2SCAN": 0.128, "HSE06": 0.132, "PBEsol": 0.127}, "agreement": "The methods agree on the sign. They span 0.005, or 4% of their mean size.", "lowest_site_near_the_fault": {"height_ang": -1.9, "segregation_energy_eV": {"r2SCAN": -0.049, "HSE06": -0.049, "PBEsol": -0.043}}, "sites": [{"height_ang": -0.98, "segregation_energy_eV": {"r2SCAN": 0.128, "HSE06": 0.132, "PBEsol": 0.127}, "r2SCAN": {"without_the_guest": {"neighbours_ang": "2 Zn at 1.952, 1 Zn at 1.969, 1 Zn at 2.029", "bader_charge_e": -1.3}, "neighbours_ang": "2 Zn at 1.896, 1 Zn at 1.906, 1 Zn at 1.956", "move_off_the_site_ang": 0.06, "bader_charge_e": -1.54, "gap_on_a_mesh_that_misses_the_band_edges_eV": 0.92}}, {"height_ang": -1.9, "segregation_energy_eV": {"r2SCAN": -0.049, "HSE06": -0.049, "PBEsol": -0.043}, "r2SCAN": {"without_the_guest": {"neighbours_ang": "2 Zn at 1.951, 1 Zn at 1.976, 1 Zn at 1.981", "bader_charge_e": -1.29}, "neighbours_ang": "2 Zn at 1.895, 1 Zn at 1.908, 1 Zn at 1.914", "move_off_the_site_ang": 0.01, "bader_charge_e": -1.53, "gap_on_a_mesh_that_misses_the_band_edges_eV": 1.07}}, {"height_ang": -3.77, "segregation_energy_eV": {"r2SCAN": 0.028}, "r2SCAN": {"without_the_guest": {"neighbours_ang": "2 Zn at 1.969, 2 Zn at 1.977", "bader_charge_e": -1.29}, "neighbours_ang": "3 Zn at 1.906, 1 Zn at 1.913", "move_off_the_site_ang": 0.02, "bader_charge_e": -1.53, "gap_on_a_mesh_that_misses_the_band_edges_eV": 1.05}}, {"height_ang": -4.7, "segregation_energy_eV": {"r2SCAN": -0.002}, "r2SCAN": {"without_the_guest": {"neighbours_ang": "3 Zn at 1.970, 1 Zn at 1.979", "bader_charge_e": -1.29}, "neighbours_ang": "3 Zn at 1.906, 1 Zn at 1.915", "move_off_the_site_ang": 0.03, "bader_charge_e": -1.53, "gap_on_a_mesh_that_misses_the_band_edges_eV": 1.08}}, {"height_ang": -6.57, "segregation_energy_eV": {"r2SCAN": 0.005}, "r2SCAN": {"without_the_guest": {"neighbours_ang": "3 Zn at 1.971, 1 Zn at 1.978", "bader_charge_e": -1.29}, "neighbours_ang": "3 Zn at 1.906, 1 Zn at 1.915", "move_off_the_site_ang": 0.03, "bader_charge_e": -1.53, "gap_on_a_mesh_that_misses_the_band_edges_eV": 1.08}}, {"height_ang": -7.5, "role": "the reference", "stands_at_eV": 0.0, "r2SCAN": {"without_the_guest": {"neighbours_ang": "3 Zn at 1.970, 1 Zn at 1.979", "bader_charge_e": -1.29}, "neighbours_ang": "3 Zn at 1.906, 1 Zn at 1.915", "move_off_the_site_ang": 0.04, "bader_charge_e": -1.53, "gap_on_a_mesh_that_misses_the_band_edges_eV": 1.08}}], "clean_fault_r2SCAN": {"energy_mJ_per_m2": 167, "expansion_along_the_normal_ang": 0.059, "volume_for_each_site_ang3": 11.85}, "perfect_crystal_r2SCAN": {"space_group": "P6_3mc (186)", "unstrained_cell_to_which_the_indices_refer": {"a_ang": 3.236, "b_ang": 3.236, "c_ang": 5.212, "alpha": 90.0, "beta": 90.0, "gamma": 120.0}, "bulk_modulus_at_fixed_shape_and_sites_GPa": 150, "unstrained_gap_eV": 1.26}, "structures_r2SCAN": {"about": "The atoms are those nearest the guest, in Å from it, with z along the fault's normal.", "cell_ang": [[9.707, 0.0, 0.0], [0.0, 10.423, 0.0], [0.0, 0.0, 33.743]], "at_a_height_of_-0.98_ang": ["N 0.000 0.000 0.000", "Zn -1.584 -0.540 -0.890", "Zn 1.584 -0.540 -0.890", "Zn 0.000 0.059 1.905", "Zn 0.000 1.956 -0.051", "O 0.000 2.167 1.970", "Zn 0.000 -3.020 -0.011", "O -1.650 -2.556 -0.958", "O 1.650 -2.556 -0.958", "O 3.260 0.056 -0.019", "O -3.260 0.056 -0.019", "O -1.642 0.065 -2.828", "O 1.642 0.066 -2.828", "O -1.619 2.724 -0.937", "O 1.618 2.724 -0.937", "O -1.628 -0.493 2.914", "O 1.628 -0.493 2.914"], "at_the_reference": ["N 0.000 0.000 0.000", "Zn 0.000 -0.609 -1.807", "Zn -1.565 -0.611 0.902", "Zn 1.565 -0.611 0.902", "Zn 0.000 1.915 0.000", "Zn 0.000 -3.158 -0.002", "O 1.642 -2.629 0.952", "O -1.643 -2.629 0.952", "O 0.000 -2.627 -1.906", "O 1.626 2.657 0.938", "O -1.626 2.657 0.938", "O 0.000 2.656 -1.883", "O 3.259 -0.005 0.013", "O -3.259 -0.005 0.013", "O 1.641 -0.014 2.834", "O 1.627 -0.012 -2.842", "O -1.642 -0.014 2.834", "O -1.627 -0.012 -2.842"]}, "run_times": ["r²SCAN relaxation of the perfect crystal, in the DFT code (4 atoms): 13 s on 8 vCPUs (AMD EPYC).", "a search of a boundary's structures on the learned potential PET-MAD (48 atoms): 48 s on 16 vCPUs (Intel Xeon).", "r²SCAN relaxation of a fault, with single points of it and of the perfect crystal, in the DFT code (48 atoms): 242 s on 16 vCPUs (AMD EPYC).", "a search of a guest's sites and forms on the learned potential PET-MAD (288 atoms): 228 s on 16 vCPUs (AMD EPYC).", "r²SCAN runs of the wide cell without a guest, in the DFT code, 2 runs (288 atoms): 35 to 182 s each on 16 vCPUs (AMD EPYC, Intel Xeon).", "r²SCAN relaxation and single point of a guest at one site, in the DFT code, 6 runs (288 atoms): 733 to 3,843 s each on 16 vCPUs (AMD EPYC, Intel Xeon).", "HSE06 single points on r²SCAN's structures, in the DFT code (288 atoms): 118 s on one H100.", "PBEsol search for the perfect crystal's volume, in the DFT code (4 atoms): 4 s on 8 vCPUs (AMD EPYC).", "PBEsol single points on r²SCAN's structures, in the DFT code, 3 runs (288 atoms): 722 to 996 s each on 16 vCPUs (AMD EPYC 9755, Intel Xeon 6975P-C)."]}